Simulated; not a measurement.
{"property": "binding of a point defect to a dislocation", "host": "Rh", "host_structure": "fcc", "dislocation": "1/2⟨110⟩ 60° dislocation", "burgers_vector": "1/2⟨110⟩, 2.67 Å long", "line": "⟨110⟩", "glide_plane": "{111}", "defect": "Cr in place of Rh", "series": ["Substitutes for Rh, and its vacancy, at the 1/2⟨110⟩ 60° dislocation in Rh, by defect", "Cr in place of Rh at the dislocations of Rh, by dislocation", "Substitutional Cr at the 1/2⟨110⟩ 60° dislocation in fcc elements, by host"], "definition": "The defect's energy in the perfect crystal less that at its best place found at the core, each over the same cell without it, so that a positive value means attraction. The defect is defined by the atoms added and removed, and may take any shape.", "cell": "A periodic cell of 630 atoms, 8.0 Å long along the line, has two straight dislocations of opposite sign. Each lies 24 Å from the nearest other, and the cell was strained to cancel its mean normal stresses across the line, which leaves shear stresses of up to 1.8 GPa. Like dislocations repeat every 41 Å on a glide plane, which makes a split or spread core narrower than a lone one. One dislocation takes the defect.", "method": "Plane-wave PAW DFT in our DFT code, at 0 K, with no vibrations or spin–orbit coupling. Every run has a cutoff of 330 eV (the middle of its fade, and below the program's default for many elements), with our DFT code's larger frozen core for Rh, and Gaussian smearing of 0.25 eV. PBEsol relaxed the structures, at its own lattice. The values in r²SCAN and RPBE are single points on those, scaled to each one's own volume. Each supercell's energy follows our DFT code's search for lower electronic states, magnetic ones included. The reference is a perfect supercell of 243 atoms with the same length along the line. Forces are under 0.02 eV/Å, with the atoms over 11 Å across the line from the defect held, on a 1×1×2 k-mesh that is shifted by a quarter step. Half-shifted meshes of 2×2×7 and 3×3×8 in the two cells, run from the same moments with no new search, change PBEsol's binding by -0.02 eV, which is added to each method's value. They also decide between places within 0.08 eV.", "search": "At the core the learned potential PET-OMat made 42 relaxations, from unlike sites and from random leaps. DFT relaxed 6 structures: the lowest of those and some sites picked for their strain or bonding. The perfect crystal was searched likewise, with 1 in DFT.", "known_errors": "This kind of calculation narrowly missed its check against measurements. r²SCAN gave 9 of 13 bindings within a factor of 1.5 (median error 18%), while H in Al, N in Fe, O in Ta and Ag in Al were 36 to 70% too weak. Differences between like cases had 13 of 16 signs right, but a median error of 53%, where 50% was allowed. That covers only the hosts Al, Fe, Ni, Cu, Ag, Ta and W. In a test with embedded-atom potentials, this cell bound a vacancy 15% more strongly in Al and 26% more strongly in Cu than a cell over twice as wide. In 5 DFT repeats, a line at least half as long again changed the binding by 0.015 eV (3%) on average. In 11 random cases, a search twice as wide and from another seed changed none by over 0.03 eV (3%). On nine bindings in Al, Cu, Mo and W, eight of them in smaller cells, r²SCAN in VASP differed by 0.012 eV (2%) on average, and by at most 0.035 eV (9%). On 27 in Al, Nb and Ta it differed by 0.029 eV (4%) on average, and most for Fe, whose moments differed too: by 0.12 eV (14%) in Ta, and by 0.23 eV in Nb, where our DFT code found no binding. In 58 tests of r²SCAN, PBEsol and RPBE on small cells, these settings gave forces within 0.5% of those at 600 eV with the default cores.", "binding_energy_eV": {"PBEsol": 0.2, "r²SCAN": 0.11, "RPBE": 0.13}, "agreement": "All find attraction. They span 0.09 eV, or 61% of their mean size.", "by_place": {"about": "PBEsol's binding at each unlike place that it relaxed, on the relaxations' mesh, plus the finer meshes' change of the best place's binding. So the other rows can be 0.1 eV off.", "columns": ["x from the core's middle (Å)", "y", "the clean site's volume (% over the crystal's)", "nearest atoms", "binding (eV)"], "rows": [[-2.2, -3.1, -3.1, "12 Rh at 2.53–2.68 Å", 0.2], [-4.4, -3.1, -3.2, "12 Rh at 2.55–2.68 Å", 0.18], [-2.9, -1.0, -2.5, "11 Rh at 2.49–2.66 Å", 0.17], [6.0, -0.9, -0.8, "11 Rh at 2.46–2.70 Å", 0.09], [3.1, -11.9, -0.2, "12 Rh at 2.62–2.65 Å", 0.01, "between the dislocations"], [-2.6, 1.3, 7.3, "12 Rh at 2.53–2.91 Å", -0.1]]}, "structures_in_PBEsol": {"about": "Of the main states. Atoms are given in Å from the guest, with z along the line, and at the core y normal to {111}. The crystal's nearest neighbours are 2.67 Å apart. A Löwdin charge depends on its basis, and suits only a comparison of the two places.", "clean_core": {"atoms_unlike_the_crystal's_by_common_neighbour_analysis_in_2.67_ang_of_line": {"hcp": 7, "other": 3}}, "at_the_core": {"ang_from_the_core's_middle": 3.8, "side": "the extra half-plane's (compressed)", "clean_site's_Voronoi_volume_percent_over_the_crystal's": -3.1, "nearest_atoms": "12 Rh at 2.53–2.68 Å", "ang_off_its_site": 0.03, "host_atoms_that_moved_over_0.3_bonds": 0, "Lowdin_charge_e": 0.37, "moment_added_to_the_cell_muB": 0.0, "atoms": ["Cr 0.00 0.00 0.00", "Rh 2.19 -0.02 1.27", "Rh -0.74 2.12 -1.23", "Rh -2.21 0.00 -1.29", "Rh 2.19 -0.01 -1.35", "Rh -2.21 0.00 1.33", "Rh 1.45 2.16 0.06", "Rh 0.71 -2.19 1.27", "Rh 0.00 -0.03 2.63", "Rh -0.01 -0.02 -2.63", "Rh -0.74 2.13 1.40", "Rh -1.52 -2.18 -0.03", "Rh 0.70 -2.19 -1.37", "Rh -2.93 2.22 0.10", "Rh 2.96 -2.21 -0.09", "Rh 1.44 2.20 -2.61", "Rh -1.54 -2.20 2.65", "Rh 1.44 2.20 2.73", "Rh -1.54 -2.20 -2.70"]}, "in_the_perfect_crystal": {"nearest_atoms": "12 Rh at 2.63–2.64 Å", "ang_off_its_site": 0.0, "host_atoms_that_moved_over_0.3_bonds": 0, "Lowdin_charge_e": 0.39, "moment_added_to_the_cell_muB": 0.3, "guest's_Hirshfeld_moment_muB": 0.69, "atoms": ["Cr 0.00 0.00 0.00", "Rh 0.00 0.00 2.63", "Rh 0.00 0.00 -2.63", "Rh -1.52 -2.15 0.00", "Rh 1.52 2.15 0.00", "Rh 0.76 -2.15 -1.32", "Rh 0.76 -2.15 1.32", "Rh -0.76 2.15 1.32", "Rh -2.29 0.00 1.32", "Rh 2.29 0.00 -1.32", "Rh 2.29 0.00 1.32", "Rh -0.76 2.15 -1.32", "Rh -2.29 0.00 -1.32", "Rh -1.54 -2.18 -2.67", "Rh 1.54 2.18 2.67", "Rh 3.09 -2.18 0.00", "Rh -1.54 -2.18 2.68", "Rh 1.54 2.18 -2.68", "Rh -3.09 2.18 0.00"]}}, "run_times": ["PBEsol relaxation of the host alone in the dipole's cell, with a search for lower electronic states, in our DFT code (630 atoms): 153 s on one H200.", "a search of a defect's sites and shapes, with the learned potential PET-OMat, 2 runs (243 to 630 atoms): 65 to 85 s each on 16 vCPUs (AMD EPYC).", "PBEsol relaxation of the defect in the dipole's cell, with a search for lower electronic states, in our DFT code, 5 runs (630 atoms): 157 to 353 s each on one H200.", "PBEsol relaxation of the defect in the dipole's cell, with a search for lower electronic states, in our DFT code (630 atoms): 263 s on one H100.", "PBEsol single point of the host alone in the dipole's cell, on a finer mesh, in our DFT code (630 atoms): 79 s on one H200.", "PBEsol single point of the defect in the dipole's cell, on a finer mesh, in our DFT code (630 atoms): 74 s on one H200.", "PBEsol single point of the defect in the dipole's cell, on a finer mesh, in our DFT code, 2 runs (630 atoms): 88 to 89 s each on one H100.", "r²SCAN single point of the defect in the dipole's cell, with a search for lower electronic states, in our DFT code (630 atoms): 123 s on one H200.", "r²SCAN single point of the host alone in the dipole's cell, with a search for lower electronic states, in our DFT code (630 atoms): 235 s on one H200.", "RPBE single point of the defect in the dipole's cell, with a search for lower electronic states, in our DFT code (630 atoms): 108 s on one H100.", "RPBE single point of the host alone in the dipole's cell, with a search for lower electronic states, in our DFT code (630 atoms): 135 s on one H200.", "PBEsol relaxation of the host alone in the perfect supercell, with a search for lower electronic states, in our DFT code (243 atoms): 627 s on 16 vCPUs (AMD EPYC).", "PBEsol relaxation of the defect in the perfect supercell, with a search for lower electronic states, in our DFT code (243 atoms): 672 s on 16 vCPUs (AMD EPYC).", "PBEsol single point of the host alone in the perfect supercell, on a finer mesh, in our DFT code (243 atoms): 26 s on one H100.", "PBEsol single point of the defect in the perfect supercell, on a finer mesh, in our DFT code (243 atoms): 100 s on one H100.", "r²SCAN single point of the defect in the perfect supercell, with a search for lower electronic states, in our DFT code (243 atoms): 667 s on 16 vCPUs (AMD EPYC).", "r²SCAN single point of the host alone in the perfect supercell, with a search for lower electronic states, in our DFT code (243 atoms): 1,103 s on 16 vCPUs (AMD EPYC).", "RPBE single point of the defect in the perfect supercell, with a search for lower electronic states, in our DFT code (243 atoms): 568 s on 16 vCPUs (AMD EPYC).", "RPBE single point of the host alone in the perfect supercell, with a search for lower electronic states, in our DFT code (243 atoms): 514 s on 16 vCPUs (AMD EPYC)."]}